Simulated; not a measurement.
{"reaction": "NbI5 + Al(CH3)2Cl → NbClI4 + Al(CH3)2I", "what": "Exchange of ligands in the gas: I on Nb changes places with Cl on the Al of Al(CH3)2Cl.", "about": "One reaction of two uncharged molecules in the gas. The first is a precursor for atomic layer or chemical vapour deposition, a fragment of one or the product of its earlier exchanges, and the other a co-reactant, etchant, by-product or radical that it may meet. Such reactions run where doses overlap, and are only analogues of those on a surface. The reaction was listed by rule, so the same pair may react faster in another way, and its molecules may never have been made. Each is taken as a monomer, though some, such as BH3 and many of Al's, dimerise. Formulas show which atoms are joined, and no multiple bonds.", "method": {"program": "PySCF 2.15.1, in Gaussian basis sets with density fitting. Elements beyond Kr have scalar-relativistic core potentials, and lighter ones no relativity.", "search": "The learned potential OrbMol-v2 searched each molecule's shapes, conformers and spins. It sought the path from random guesses with the bonds half made, and by drawing the free molecules together, and followed each saddle down on both sides. Isomers of one complex are taken to interconvert freely.", "structures": "The lowest few forms of each molecule and the lowest path's saddles were relaxed in ωB97X-D3(BJ), in def2-TZVP with def2-SVP on C and H. So were that path's intermediates, and the reactants' complex and the deepest one where the potential binds them by over 34 kJ/mol, in one whole spin. That functional also gave the harmonic vibrations (by finite differences), the dipoles, the Mayer bond orders and the Hirshfeld charges, whose free atoms are spherical, spin-restricted Hartree–Fock ones.", "energies": "Single points on those structures in def2-TZVPD, with no counterpoise correction. ωB97M-V is the main method, and each molecule has the spin that is lowest in it. Open shells are unrestricted, and so is a singlet saddle, pair's complex or molecule with a partly filled d shell, where ωB97X-D3(BJ) finds that lower. Those states were tested for stability only in that functional, from which the others start. The d⁰ molecules of Cr, Ru and Os were tested too, unless a doubt says otherwise, but are taken as open shells only where all four functionals prefer that by 8 kJ/mol or more, since exact exchange favours it. Other singlet molecules are restricted and untested. r²SCAN has no exact exchange, and usually puts barriers too low. Spin–orbit coupling is left out, but for the levels of free O, OH and halogen atoms, which are from separate first-order PBE0 runs in our DFT code.", "CCSD(T)": "On restricted Hartree–Fock orbitals with a frozen core, in def2-TZVPP, plus MP2's change on going to def2-QZVPP. It isn't extrapolated to a complete basis. Transition metals' outer s and p shells, and the d shells of Ga to Br and In to I, are correlated in these valence bases with no counterpoise correction, which overbinds their saddles and complexes (by up to 26 kJ/mol, or 39%, in a few tests in MP2).", "thermal_terms": "Ideal gases at 1 bar, of rigid rotors with unscaled harmonic vibrations, each in one conformer. The entropy of modes under about 100 cm⁻¹ is damped by Grimme's formula. All the methods share these terms.", "rates": "Transition-state theory from the free reactants over each saddle, with Eckart's tunnelling. That is in series with their meeting, as hard spheres 5 Å across, and with the products' parting, by detailed balance with such a meeting (or for a single product, with its falling apart at kT/h). They're forward rates, in the limit of high pressure, with any complex in a steady state. An error of 10 kJ/mol changes one eightfold at 300 °C. The shared entropies' error can be tenfold too, and isn't in the spread."}, "known_errors": ["Against measurements on small molecules, ωB97M-V missed three of our five marks. Its reaction enthalpies are off by 7 kJ/mol on average (8%) in 27 cases with no transition metal, which passed, and by 20 (24%) in 14 with one, which missed. Its 16 rates of abstraction are off threefold on average, which passed. Its 12 other rates are off twentyfold, and their changes between like cases by 106%, which missed. The worst are its only two of transition metals: Ti(NMe2)4 with NH3 is ten million times too slow, for no known reason, and Fe(CO)4 with H2, which changes spin, 20,000 times too fast. Its 20 activation energies are off by 7 kJ/mol (42%), which missed. In that order CCSD(T), which lacks that Ti case, is off by 6%, 16%, elevenfold, eightfold and 21%. Four more cases have no calculated rate. Nearly all the rates are of silanes and germanes, and none is of Mo, W, Ru, Rh or Ir, nor of an exchange between centres, a silylation, an addition to an oxo or a transfer of O.", "In 47 random cases with a rate, most of them small, a separate search from other random starts gave one over ten times higher in 1 (2%), by 300,000 times, and over ten times lower in 2.", "DFT refines only the potential's lowest saddle for a stage, unless that fails. "], "molecules": {"NbI5": {"spin": "singlet", "reacting_bonds": ["Nb–I 2.60 Å, order 1.27"], "charges_e": ["Nb +0.46"], "dipole_D": 0.14, "symmetry_number": 6}, "Al(CH3)2Cl": {"spin": "singlet", "reacting_bonds": ["Al–Cl 2.11 Å, order 1.14"], "charges_e": ["Al +0.58"], "dipole_D": 2.18, "symmetry_number": 2}, "NbClI4": {"spin": "singlet", "reacting_bonds": ["Nb–Cl 2.30 Å, order 1.17"], "charges_e": ["Nb +0.51"], "dipole_D": 0.42, "symmetry_number": 3}, "Al(CH3)2I": {"spin": "singlet", "reacting_bonds": ["Al–I 2.47 Å, order 1.13"], "charges_e": ["Al +0.53"], "dipole_D": 2.25, "symmetry_number": 2}}, "reaction_enthalpy_at_298_K_kJ_mol": {"ωB97M-V": 0.5, "PW6B95-D3(BJ)": 9.4, "PBE0-D3(BJ)": 4.8, "r²SCAN-D4": 1.0, "CCSD(T)": 9.9, "range": "9.4 kJ/mol, of values near zero", "signs": "too near zero to tell"}, "of_which_zero_point_kJ_mol": 0.4, "reaction_entropy_at_298_K_J_mol_K": 8.0, "ωB97M-V_reaction_free_energy_at_1_bar_kJ_mol": {"100 °C": -2.7, "200 °C": -3.9, "300 °C": -5.2, "400 °C": -6.6}, "paths": [{"whole_spin": "singlet", "tries": 64, "path": "The lowest found. A lower one may exist.", "stages": [{"no_saddle_in_DFT": "On the potential the free reactants can fall together into an intermediate with both the old and the new bonds with no barrier. ωB97X-D3(BJ) single points at 23 places on that approach, from +9 to -108 kJ/mol over those molecules in their lowest spins, rise by 4 kJ/mol, so there may be a barrier of up to about that, but a search from their top found no saddle of this reaction."}, {"no_barrier": "On the potential the free products can fall together into an intermediate with both the old and the new bonds with no barrier. ωB97X-D3(BJ) single points at 23 places on that approach, from +6 to -121 kJ/mol over those molecules in their lowest spins, show none over 4 kJ/mol, though one between two of them wouldn't show, and that functional and basis tend to bind more than ωB97M-V does."}], "lowest_complexes_found": [{"what": "an intermediate with both the old and the new bonds", "enthalpy_over_the_free_reactants_at_298_K_kJ_mol": {"ωB97M-V": -80.5, "PW6B95-D3(BJ)": -90.2, "PBE0-D3(BJ)": -83.9, "r²SCAN-D4": -69.0, "range": "21.2 kJ/mol, 26% of their mean size", "signs": "agree"}, "entropy_at_298_K_J_mol_K": -189.5, "parting": ["Nb–I 2.88 Å, order 0.75", "Al–Cl 2.28 Å, order 0.61"], "forming": ["Nb–Cl 2.60 Å, order 0.60", "Al–I 2.64 Å, order 0.55"], "charge_on_the_first_reactants_atoms_e": 0.13}, {"what": "the reactants' complex", "enthalpy_over_the_free_reactants_at_298_K_kJ_mol": {"ωB97M-V": -37.7, "PW6B95-D3(BJ)": -43.4, "PBE0-D3(BJ)": -42.1, "r²SCAN-D4": -32.9, "range": "10.5 kJ/mol, 27% of their mean size", "signs": "agree"}, "entropy_at_298_K_J_mol_K": -169.3, "parting": ["Nb–I 2.76 Å, order 0.93", "Al–Cl 2.15 Å, order 1.00"], "forming": ["Nb–Cl 4.30 Å, order 0.03", "Al–I 2.81 Å, order 0.40"], "charge_on_the_first_reactants_atoms_e": 0.3}]}], "rates": {"no_saddle": "The methods enter only by the reaction's free energy, so their agreement says nothing of the rate's error.", "°C": [100, 200, 300, 400], "log10_rate_constant_cm3_per_molecule_and_s": {"ωB97M-V": [-9.8, -9.7, -9.7, -9.6], "PW6B95-D3(BJ)": [-10.6, -10.3, -10.1, -10.0], "PBE0-D3(BJ)": [-10.1, -9.9, -9.8, -9.8], "r²SCAN-D4": [-9.8, -9.8, -9.7, -9.6], "CCSD(T)": [-10.7, -10.4, -10.1, -10.0], "range": [0.9, 0.7, 0.4, 0.4]}, "ωB97M-V_log10_chance_per_collision": [-0.2, -0.2, -0.2, -0.1], "ωB97M-V_limited_at_300_°C_by": "the reactants' meeting, so this is only a ceiling, and the need to line up can make the real rate far lower"}, "doubts": ["Some of these results are doubtful; see the notes after them."], "notes_on_the_results": {"doubts": ["A stage of the singlet path has no saddle in DFT, and its rate takes that stage to be no bottleneck."]}, "run_times": ["search over shapes, conformers and spins, with the learned potential OrbMol-v2, 4 runs (6 to 10 atoms): 17 to 28 s each on 4 vCPUs (AMD EPYC).", "ωB97X-D3(BJ) relaxations and vibrations, and single points in four functionals, in PySCF, 2 runs (6 atoms): 1,816 to 2,190 s each on 8 vCPUs (AMD EPYC, Intel Xeon).", "ωB97X-D3(BJ) relaxations and vibrations, and single points in four functionals, in PySCF, 2 runs (10 atoms): 141 to 277 s each on 4 vCPUs (AMD EPYC).", "search for a reaction's path, with the learned potential OrbMol-v2 (16 atoms): 266 s on 16 vCPUs (Intel Xeon).", "ωB97X-D3(BJ) single points along a path, and a saddle search from its top, in PySCF (16 atoms): 17,731 s on 16 vCPUs (AMD EPYC).", "ωB97X-D3(BJ) single points along a path, in PySCF (16 atoms): 2,027 s on 16 vCPUs (Intel Xeon).", "ωB97X-D3(BJ) relaxation of a complex, its vibrations, and single points in four functionals, in PySCF, 2 runs (16 atoms): 4,427 to 5,357 s each on 16 vCPUs (AMD EPYC).", "CCSD(T) in a triple-zeta basis, and MP2 in that and a quadruple-zeta one, in PySCF (6 atoms): 2,899 s on 32 vCPUs (AMD EPYC).", "CCSD(T) in a triple-zeta basis, and MP2 in that and a quadruple-zeta one, in PySCF, 2 runs (10 atoms): 167 to 258 s each on 8 vCPUs (AMD EPYC).", "CCSD(T) in a triple-zeta basis, and MP2 in that and a quadruple-zeta one, in PySCF (6 atoms): 3,203 s on 16 vCPUs (AMD EPYC)."]}